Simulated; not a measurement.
{"formula": "Gd3AsS5Cl2", "space_group": "Cc", "property": "magnetic ground state among collinear orders", "method": {"name": "r²SCAN", "program": "dft", "known_error": "On compounds whose moments are Gd's in our tests, it told rightly whether a magnet has a net moment or is an antiferromagnet in 74 of 88, and gave a net moment to 14 of the 68 antiferromagnets. Its competing phases and elements may have used any of our builds. Put on one zero, their energies agreed within 0.13 meV per atom in nine of ten, but about one magnetic run in fifty ended in another state."}, "notes": ["The moments are spins alone, and a site's is that within a sphere whose radius is about 0.4 of its atom's shortest bond.", "A label such as Gd1 counts that element's sites, in the structure's order.", "The gap in r²SCAN is typically 20 to 30% too narrow, by our tests."], "caution": "Some of these results are doubtful; see the notes after them.", "values": {"magnetic_order": "ferrimagnetic", "kind_of_order_is_decided_in_this_method": false, "net_moment_μB_per_formula_unit": 7.0, "magnetisation_T": 0.33, "site_moments_μB": {"Gd1": 6.97, "Gd2": -6.98, "Gd3": 6.97}, "list_of_orders": [{"order": "spins opposed in all of the Gd2–Gd3 pairs at 4.23 Å, all of the Gd1–Gd2 pairs at 4.33 Å, all of the Gd1–Gd3 pairs at 4.71 Å, all of the Gd2–Gd3 pairs at 5.14 Å, all of the Gd1–Gd2 pairs at 5.16 Å and none of the Gd3–Gd3 pairs at 5.24 Å", "energy_meV_per_magnetic_atom": -0.9}, {"order": "the ground state's order (spins opposed in all of the Gd2–Gd3 pairs at 4.23 Å, all of the Gd1–Gd2 pairs at 4.33 Å, none of the Gd1–Gd3 pairs at 4.71 Å, all of the Gd2–Gd3 pairs at 5.14 Å, all of the Gd1–Gd2 pairs at 5.16 Å and none of the Gd3–Gd3 pairs at 5.24 Å)", "energy_meV_per_magnetic_atom": -0.6}, {"order": "spins opposed in all of the Gd2–Gd3 pairs at 4.23 Å, none of the Gd1–Gd2 pairs at 4.33 Å, all of the Gd1–Gd3 pairs at 4.71 Å, all of the Gd2–Gd3 pairs at 5.14 Å, none of the Gd1–Gd2 pairs at 5.16 Å and none of the Gd3–Gd3 pairs at 5.24 Å", "energy_meV_per_magnetic_atom": -0.6}, {"order": "parallel spins", "energy_meV_per_magnetic_atom": 0}]}, "structure": {"cell": {"a": 21.68, "b": 6.779, "c": 6.891, "beta": 98.78}, "sites": [["Gd", "4a", 0, 0.2013, 0], ["Gd", "4a", 0.1538, 0.2052, 0.6499], ["Gd", "4a", 0.3007, 0.2093, 0.1302], ["As", "4a", 0.4549, 0.189, 0.9381], ["S", "4a", 0.0324, 0.4273, 0.6679], ["S", "4a", 0.0739, 0.0551, 0.3302], ["S", "4a", 0.2299, 0.0572, 0.3924], ["S", "4a", 0.3858, 0.057, 0.4685], ["S", "4a", 0.4198, 0.4187, 0.1332], ["Cl", "4a", 0.1628, 0.3996, 0.0079], ["Cl", "4a", 0.2878, 0.402, 0.7709]], "relaxed_in": "r²SCAN", "starting_structure": "a guess, made by putting other elements into another crystal's structure, and relaxing or resizing it with learned potentials"}, "ground_state": {"method": "r²SCAN", "program": "dft", "energy_above_hull_meV_per_atom": 0}, "notes_on_the_results": {"notes": ["By their coarse meshes of k-points, the list's energies can be several meV off.", "The lowest orders that were compared lie within 1 meV per magnetic atom of each other, so in this method the crystal would order only below about 10 K, if at all, unless other pairs of spins couple more strongly.", "The magnetic order is undecided, since the lowest states are too close to rank with confidence. One of them has opposed spins and no net moment, and the values are for another. Spins are opposed in all of the Gd2–Gd3 pairs at 4.23 Å and in all at 4.26 Å. The pairs that S bridges at over 140° are Gd–S–Gd at 5.64 Å (155°) and 5.70 Å (153°), all parallel.", "No state is clearly lower than this one, of those found from 30 collinear starts. The list's distances and energies, per Gd, are from rougher runs with fewer k-points, on the structure relaxed from parallel spins. With the full k-points, and relaxed only where that promised a gain, this state lies 0.6 meV per Gd below parallel spins. Relaxing this order promised next to no gain, so its structure is the one to which the parallel start relaxed. The list leaves out further states, from −0.6 up."]}}